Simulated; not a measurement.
{"property": "nucleation of a metal on a surface: a small cluster, flat against heaped", "metal": "Ru", "atoms": 4, "substrate": "bare IrO₂(110)", "series": ["Ru clusters on bare IrO₂(110), by the number of atoms", "Clusters of 4 atoms on bare IrO₂(110), by the metal", "Clusters of 4 Ru atoms, by the substrate"], "slab": "The slab was cut from the bulk crystal, with 3 trilayers. The lowest is held at the bulk's places. Its cell has 108 atoms. This thin slab shears by about 0.2 Å across its rows, which a thick one may not.", "method": "Plane-wave PAW DFT, with a dipole correction, a 3×3 k-mesh and 0.15 eV of Gaussian smearing, from which the energies are extrapolated to none. r²SCAN+rVV10 (cutoff 570 eV) chose the structures. RPBE (510 eV) and PBEsol (510 eV) relaxed those again wherever they give a value, with no wider search. All are on r²SCAN+rVV10's lattice. In the DFT code each final energy had a search for lower electronic states with collinear spins, which doesn't try every magnetic order. There is no spin–orbit, zero-point or thermal term, and no vibrations were calculated. The free atom is in each method's lowest state, which needn't be the real atom's.", "search": "The learned potentials PET-MAD-S v1.6.0 and PET-OMat-S v1.0.0 (with D3) and a third one relaxed 450 random, grown and altered starts, and any that split or came within 4.3 Å of its periodic image was dropped. r²SCAN+rVV10 at 450 eV on a 2×2 k-mesh shifted off Γ began to relax 17 of their low structures, and went on with 7, of which 3 had the full settings. A potential also chose some of the relaxations' steps, but every structure here ends on DFT's own forces (at most 0.06 eV/Å, or 0.08 in the other relaxed methods).", "definitions": "A cluster is heaped if an atom sits on top of others, or stands over 1.2 Å above one and clearly further from the slab, so an upright one counts. Any other is called flat, and can be tilted, puckered or even three-dimensional. Either may be a saddle. One under which a bond of the slab has parted counts apart, as reacted. Reactions, alloying and defects weren't searched for. But for their difference, the energies are of the lower of flat and heaped, and a positive binding is a gain.", "known_errors": "This method missed our own marks against measurements. In r²SCAN+rVV10, dimers' binding on metals had a median error of 47% (0.09 eV; always guessing the measured median gives 34%), too strong in 6 of 14, with the right sign in 10 of 11 changes over 0.1 eV. Lone atoms' binding, nearly all on metals, had a median error of 26% (0.53 eV; always guessing the measured median gives 15%), too strong in 21 of 26, with the right sign in 48 of 62 changes over 0.1 eV. Whether the flat cluster of six is the lower gave the observed wetting in 50 of 59 pairs, and wrongly said 'wets' in 9 and 'does not wet' in 0, while guessing that metals alone are wetted gets 50. No nitride, silica or passivated face was among these. A search of twice the effort from another seed, on 25 random pairs of this sort, ended over 0.1 eV lower for 8 of 129 structures and as much higher for 1 (by at most 1.2 eV, or 11% of that one's binding against free atoms). It found 6 forms that the first hadn't, and missed 3. With a denser mesh (and a metal one layer thicker) or a wider sheet, the binding per atom of 12 clusters of four against free atoms moved by at most 0.09 eV (2%). Heaped less flat moved by at most 0.11 eV (10% of its mean size), but for one case whose new search missed the lowest heap, by 2.0 eV.", "doubts": ["Some of these results are doubtful; see the notes after them."], "energies_eV": {"heaped less flat, for the whole cluster (positive if flat is lower)": {"r²SCAN+rVV10": 1.44, "RPBE": 1.13, "PBEsol": 1.47}, "binding per atom, against lone adatoms": {"r²SCAN+rVV10": 1.11, "RPBE": 1.23, "PBEsol": 1.42}, "binding of the last atom, against a lone adatom": {"r²SCAN+rVV10": 2.1, "RPBE": 2.35, "PBEsol": 2.65}, "energy per atom over the bulk metal": {"r²SCAN+rVV10": 1.26, "RPBE": 1.35, "PBEsol": 1.56}, "binding per atom, against free atoms": {"r²SCAN+rVV10": 5.41, "RPBE": 4.63, "PBEsol": 6.2}, "binding against two clusters, of 2 and 2 atoms": {"r²SCAN+rVV10": 1.36, "RPBE": 1.29, "PBEsol": 1.99}}, "agreement_on_the_sign": {"heaped less flat, for the whole cluster (positive if flat is lower)": "all 3 methods agree", "binding per atom, against lone adatoms": "all 3 methods agree"}, "structures_in_r²SCAN+rVV10": {"surface_cell_ang": [[11.4, 0.0], [-4.37, 10.52]], "flat": {"shape": "planar", "raised_atoms": 0, "distances_between_neighbours_ang": [2.2, 2.2, 2.44, 2.44, 3.27, 3.3], "each_atom's_nearest_in_the_slab_ang": ["O 2.04", "O 2.06", "O 2.05", "O 2.04"], "heights_over_the_clean_slab's_highest_atom_but_H_ang": [1.04, 1.06, 1.05, 1.06], "largest_move_of_a_slab_atom_but_H_ang": 0.41, "bader_charge_e": 1.89, "atoms'_Hirshfeld_moments_muB": [1.1, 1.1, 1.0, 1.1], "moment_of_the_cell_muB": 2.6, "work_function_eV": 4.89, "binding_within_the_cluster_lifted_off_and_frozen_eV": 10.1, "binding_of_that_frozen_cluster_to_the_slab_eV": 11.54, "distance_to_its_periodic_image_ang": 8.2, "atoms_from_its_middle_ang": ["Ru -1.58 -0.44 -0.01", "Ru -0.28 1.63 0.01", "Ru 0.27 -1.63 0.00", "Ru 1.58 0.44 0.01"], "nearest_slab_atoms_ang": ["O -2.96 -1.59 -0.96", "O 2.96 1.59 -0.96", "O -0.33 -3.34 -0.97", "O 0.33 3.34 -0.96", "Ir 1.30 -0.86 -2.24", "Ir -1.30 0.87 -2.24", "O 0.68 1.01 -2.57", "O -0.67 -1.01 -2.61", "O -1.98 2.77 -2.15", "O 1.99 -2.77 -2.20", "O 3.32 -0.77 -2.15", "O -3.32 0.77 -2.21", "Ir -1.75 -2.63 -2.25", "Ir 1.76 2.63 -2.25"]}, "heaped": {"shape": "three-dimensional", "raised_atoms": 1, "distances_between_neighbours_ang": [2.3, 2.36, 2.38, 2.48, 2.53], "each_atom's_nearest_in_the_slab_ang": ["O 2.02", "O 3.76", "O 2.03", "O 2.01"], "heights_over_the_clean_slab's_highest_atom_but_H_ang": [0.88, 2.49, 1.0, 1.03], "largest_move_of_a_slab_atom_but_H_ang": 0.38, "bader_charge_e": 1.66, "atoms'_Hirshfeld_moments_muB": [0.7, 1.7, 1.7, 1.3], "moment_of_the_cell_muB": 4.4, "work_function_eV": 4.7, "binding_within_the_cluster_lifted_off_and_frozen_eV": 9.79, "binding_of_that_frozen_cluster_to_the_slab_eV": 10.41, "distance_to_its_periodic_image_ang": 8.1, "atoms_from_its_middle_ang": ["Ru -1.72 0.00 -0.47", "Ru -0.12 0.68 1.14", "Ru 1.63 0.67 -0.35", "Ru 0.21 -1.35 -0.32"], "nearest_slab_atoms_ang": ["O -0.31 -3.06 -1.26", "O -3.00 -1.36 -1.25", "O 2.97 1.92 -1.24", "Ir -1.32 1.13 -2.53", "O 0.65 1.30 -2.48", "Ir 1.30 -0.61 -2.56", "O -0.66 -0.72 -2.94", "O -3.34 1.04 -2.55", "O 3.32 -0.49 -2.44", "O 1.98 -2.49 -2.59", "Ir -1.75 -2.34 -2.55", "Ir 1.74 2.95 -2.52"]}}, "lone_adatom": {"binding_against_the_free_atom_eV": {"r²SCAN+rVV10": 4.3, "RPBE": 3.4, "PBEsol": 4.79}, "in_r²SCAN+rVV10": {"each_atom's_nearest_in_the_slab_ang": ["O 1.96"], "heights_over_the_clean_slab's_highest_atom_but_H_ang": [0.88], "largest_move_of_a_slab_atom_but_H_ang": 0.54, "bader_charge_e": 0.78, "atoms'_Hirshfeld_moments_muB": [2.4], "moment_of_the_cell_muB": 1.5, "work_function_eV": 5.26}}, "free_atom's_unpaired_electrons": {"r²SCAN+rVV10": 4.0, "RPBE": 4.0, "PBEsol": 4.0}, "bulk_metal_cohesive_energy_eV": {"r²SCAN+rVV10": 6.67, "RPBE": 5.98, "PBEsol": 7.77}, "clean_slab_in_r²SCAN+rVV10": {"work_function_eV": 6.09}, "other_runs": "Those of the lone adatom, the clean slab and the other references are in this pair's record of two atoms, and each smaller cluster's in its own.", "notes_on_the_results": {"doubts": ["Under the lone adatom, a slab atom over 4.5 Å away moved by 0.5 Å, so its energy may include a change of the surface itself."]}, "run_times": ["relaxations with a learned potential, and not DFT, 5 runs (112 atoms): 2 to 24 s each on one shared H100.", "search for a cluster's structures on the learned potential PET-MAD-S v1.6.0 (112 atoms): 1,008 s on 8 vCPUs (AMD EPYC).", "search for a cluster's structures on the learned potential PET-OMat-S v1.0.0 (112 atoms): 506 s on 8 vCPUs (AMD EPYC).", "r²SCAN+rVV10 points of a first look at a cluster, in the DFT code, 9 runs (112 atoms): 192 to 890 s each on 16 vCPUs (AMD EPYC, AMD EPYC 9755, Intel Xeon).", "r²SCAN+rVV10 points of a first look at a cluster (first steps chosen on PET-OMat-S v1.0.0, corrected to them), in the DFT code, 3 runs (112 atoms): 191 to 384 s each on 16 vCPUs (AMD EPYC, AMD EPYC 9755, Intel Xeon).", "r²SCAN+rVV10 points of a first look at a cluster (first steps chosen on PET-MAD-S v1.6.0, corrected to them), in the DFT code, 5 runs (112 atoms): 245 to 486 s each on 16 vCPUs (AMD EPYC, Intel Xeon, Intel Xeon 6975P-C).", "r²SCAN+rVV10 points that relax a cluster (first steps chosen on PET-OMat-S v1.0.0, corrected to them), in the DFT code, 2 runs (112 atoms): 374 to 795 s each on 16 vCPUs (Intel Xeon).", "r²SCAN+rVV10 points that relax a cluster (first steps chosen on PET-MAD-S v1.6.0, corrected to them), in the DFT code, 3 runs (112 atoms): 718 to 1,275 s each on 16 vCPUs (AMD EPYC, Intel Xeon 6975P-C).", "r²SCAN+rVV10 points that relax a cluster, in the DFT code (112 atoms): 1,312 s on 16 vCPUs (AMD EPYC).", "r²SCAN+rVV10 points that relax a cluster, with the search for lower states (first steps chosen on PET-MAD-S v1.6.0, corrected to them), in the DFT code, 2 runs (112 atoms): 2,533 to 4,185 s each on 32 vCPUs (AMD EPYC 9755).", "r²SCAN+rVV10 points that relax a cluster, with the search for lower states, in the DFT code (112 atoms): 5,073 s on 32 vCPUs (Intel Xeon).", "RPBE points that relax a cluster, with the search for lower states, in the DFT code (112 atoms): 1,349 s on 32 vCPUs (AMD EPYC).", "PBEsol points that relax a cluster, with the search for lower states, in the DFT code (112 atoms): 530 s on 32 vCPUs (AMD EPYC).", "r²SCAN+rVV10 single points of a cluster lifted off its slab, with the search for lower states, in the DFT code, 2 runs (4 atoms): 988 to 1,127 s each on 8 vCPUs (Intel Xeon).", "RPBE points that relax a cluster, with the search for lower states (first steps chosen on PET-MAD-S v1.6.0, corrected to them), in the DFT code (112 atoms): 2,910 s on 32 vCPUs (Intel Xeon).", "PBEsol points that relax a cluster, with the search for lower states (first steps chosen on PET-MAD-S v1.6.0, corrected to them), in the DFT code (112 atoms): 2,272 s on 32 vCPUs (Intel Xeon)."]}